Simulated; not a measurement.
{"property": "nucleation of a metal on a surface: a small cluster, flat against heaped", "metal": "Co", "atoms": 6, "substrate": "monolayer MoTe₂", "series": ["Co clusters on monolayer MoTe₂, by the number of atoms", "Clusters of 6 atoms on monolayer MoTe₂, by the metal", "Clusters of 6 Co atoms, by the substrate"], "slab": "It's one free-standing layer. Its cell has 48 atoms.", "method": "Plane-wave PAW DFT in our DFT code, with a dipole correction, a 2×2 k-mesh and 0.03 eV of Gaussian smearing, from which the energies are extrapolated to none. r²SCAN+rVV10 (cutoff 510 eV) chose the structures. PBEsol (420 eV) and rev-vdW-DF2 (420 eV) relaxed those again wherever they give a value, with no wider search. Each of these has its own lattice constant. HSE06+D3(BJ) (420 eV) gives single points on r²SCAN+rVV10's structures. In our DFT code each final energy had a search for lower electronic states with collinear spins, which doesn't try every magnetic order. There is no spin–orbit, zero-point or thermal term, and no vibrations were calculated. The free atom is in each method's lowest state, which needn't be the real atom's.", "search": "The learned potentials PET-MAD-S v1.6.0 and PET-OMat-S v1.0.0 (with D3) and a third one relaxed 578 random, grown and altered starts, some of them as deep as the lone adatom, and any that split or came within 4.3 Å of its periodic image was dropped. r²SCAN+rVV10 at 450 eV on a 1×1 k-mesh shifted off Γ began to relax 25 of their low structures, and went on with 10, of which 5 had the full settings. A potential also chose some of the relaxations' steps, but every structure here ends on DFT's own forces (at most 0.06 eV/Å, or 0.08 in the other relaxed methods).", "definitions": "A cluster is heaped if an atom sits on top of others, or stands over 1.2 Å above one and clearly further from the slab, so an upright one counts. Any other is called flat, and can be tilted, puckered or even three-dimensional. Either may be a saddle. One under which a bond of the slab has parted counts apart, as reacted. Reactions, alloying and defects weren't searched for. But for their difference, the energies are of the lower of flat and heaped, and a positive binding is a gain.", "known_errors": "This method missed our own marks against measurements. In r²SCAN+rVV10, dimers' binding on metals had a median error of 47% (0.09 eV; always guessing the measured median gives 34%), too strong in 6 of 14, with the right sign in 10 of 11 changes over 0.1 eV. Lone atoms' binding, nearly all on metals, had a median error of 26% (0.53 eV; always guessing the measured median gives 15%), too strong in 21 of 26, with the right sign in 48 of 62 changes over 0.1 eV. Whether the flat cluster of six is the lower gave the observed wetting in 50 of 59 pairs, and wrongly said 'wets' in 9 and 'does not wet' in 0, while guessing that metals alone are wetted gets 50. No nitride, silica or passivated face was among these. A search of twice the effort from another seed, on 25 random pairs of this sort, ended over 0.1 eV lower for 8 of 129 structures and as much higher for 1 (by at most 1.2 eV, or 11% of that one's binding against free atoms). It found 6 forms that the first hadn't, and missed 3. With a denser mesh (and a metal one layer thicker) or a wider sheet, the binding per atom of 12 clusters of four against free atoms moved by at most 0.09 eV (2%). Heaped less flat moved by at most 0.11 eV (10% of its mean size), but for one case whose new search missed the lowest heap, by 2.0 eV.", "doubts": ["Some of these results are doubtful; see the notes after them."], "note": "Its flat form's atoms differ in height by 1.5 Å, so that form isn't a level layer. Its heaped form reaches 2.0 Å deeper than the flat one, into the surface or a hollow of it, and so isn't a mound on top.", "energies_eV": {"heaped less flat, for the whole cluster (positive if flat is lower)": {"r²SCAN+rVV10": -0.77, "PBEsol": -1.01, "rev-vdW-DF2": -1.03, "HSE06+D3(BJ)": 0.12}, "binding per atom, against lone adatoms": {"r²SCAN+rVV10": -0.5, "PBEsol": -0.63, "rev-vdW-DF2": -0.57, "HSE06+D3(BJ)": -0.42}, "binding of the last atom, against a lone adatom": {"r²SCAN+rVV10": -0.31, "PBEsol": -0.47, "rev-vdW-DF2": -0.38}, "energy per atom over the bulk metal": {"r²SCAN+rVV10": 1.96, "PBEsol": 1.92, "rev-vdW-DF2": 1.86}, "binding per atom, against free atoms": {"r²SCAN+rVV10": 2.93, "PBEsol": 3.9, "rev-vdW-DF2": 3.31, "HSE06+D3(BJ)": 2.08}}, "agreement_on_the_sign": {"heaped less flat, for the whole cluster (positive if flat is lower)": "the methods disagree", "binding per atom, against lone adatoms": "all 4 methods agree"}, "reacted_over_the_lowest_intact_in_r²SCAN+rVV10_eV": -6.27, "structures_in_r²SCAN+rVV10": {"surface_cell_ang": [[14.16, 0.0], [7.08, 12.26]], "flat": {"shape": "three-dimensional", "raised_atoms": 0, "distances_between_neighbours_ang": [2.28, 2.28, 2.29, 2.35, 2.36, 2.36, 2.39, 2.39, 2.39], "each_atom's_nearest_in_the_slab_ang": ["Te 2.46, Te 2.47, Te 2.48", "Te 2.80", "Te 2.46, Te 2.47, Te 2.48", "Te 2.81", "Te 2.46, Te 2.47, Te 2.48", "Te 2.80"], "heights_over_the_clean_slab's_highest_atom_but_H_ang": [1.31, 2.78, 1.31, 2.78, 1.31, 2.77], "largest_move_of_a_slab_atom_but_H_ang": 0.19, "bader_charge_e": 0.33, "atoms'_Hirshfeld_moments_muB": [1.6, 2.3, 1.6, 2.3, 1.6, 2.3], "moment_of_the_cell_muB": 12.0, "highest_filled_and_lowest_empty_level_on_the_mesh_from_the_vacuum_eV": [-4.48, -3.99], "binding_within_the_cluster_lifted_off_and_frozen_eV": 12.38, "binding_of_that_frozen_cluster_to_the_slab_eV": 4.45, "distance_to_its_periodic_image_ang": 10.5, "atoms_from_its_middle_ang": ["Co -1.85 1.07 -0.73", "Co 0.02 1.32 0.73", "Co 1.85 1.06 -0.73", "Co -1.15 -0.64 0.73", "Co 0.00 -2.13 -0.73", "Co 1.13 -0.68 0.73"], "nearest_slab_atoms_ang": ["Te 0.00 -4.22 -2.04", "Te -3.66 2.12 -2.04", "Te 3.66 2.11 -2.04", "Te -1.90 -1.10 -1.93", "Te 1.90 -1.09 -1.93", "Te 0.00 2.19 -1.93", "Mo 0.01 -2.08 -3.75", "Mo 1.80 1.04 -3.75", "Mo -1.80 1.04 -3.75"]}, "heaped": {"shape": "three-dimensional", "raised_atoms": 2, "distances_between_neighbours_ang": [2.23, 2.28, 2.29, 2.39, 2.4, 2.43, 2.45, 2.48, 2.66, 2.66, 2.71], "each_atom's_nearest_in_the_slab_ang": ["Te 2.54", "Te 2.70, Te 2.70", "Te 3.52", "Te 2.44, Te 2.45, Te 2.45, Mo 2.74", "Mo 2.41, Mo 2.43, Mo 2.48, Te 2.52, Te 2.55, Te 2.55", "Te 2.42, Te 2.44, Te 2.46, Mo 2.71"], "heights_over_the_clean_slab's_highest_atom_but_H_ang": [2.6, 1.94, 3.28, 1.05, -0.72, 1.04], "largest_move_of_a_slab_atom_but_H_ang": 0.43, "bader_charge_e": 0.05, "atoms'_Hirshfeld_moments_muB": [2.1, 1.8, 2.3, 1.2, 1.0, 1.4], "moment_of_the_cell_muB": 10.0, "highest_filled_and_lowest_empty_level_on_the_mesh_from_the_vacuum_eV": [-4.08, -3.81], "binding_within_the_cluster_lifted_off_and_frozen_eV": 12.71, "binding_of_that_frozen_cluster_to_the_slab_eV": 4.89, "distance_to_its_periodic_image_ang": 10.7, "atoms_from_its_middle_ang": ["Co -0.75 -0.82 1.07", "Co 1.07 0.27 0.41", "Co -0.58 1.35 1.75", "Co -1.06 1.09 -0.48", "Co 0.63 0.05 -2.25", "Co 0.69 -1.94 -0.50"], "nearest_slab_atoms_ang": ["Mo -1.25 1.21 -3.20", "Te -1.43 -1.15 -1.35", "Mo 0.74 -2.19 -3.20", "Te 2.77 -0.95 -1.30", "Te -3.03 2.20 -1.42", "Te 0.88 2.36 -1.29", "Te 0.69 -4.23 -1.41", "Mo 2.62 1.16 -3.23", "Te -1.05 -0.95 -4.90", "Te 0.67 2.04 -4.96"]}, "reacted": {"shape": "three-dimensional", "distances_between_neighbours_ang": [2.43, 2.43, 2.44, 2.47, 2.58, 2.6, 2.65, 2.68, 2.81], "each_atom's_nearest_in_the_slab_ang": ["Mo 2.54, Te 2.60, Te 2.68, Te 2.69, Te 2.69", "Mo 2.51, Te 2.52, Te 2.54, Te 2.73, Mo 2.88", "Mo 2.33, Mo 2.41, Te 2.47, Te 2.51, Te 2.59", "Mo 2.24, Te 2.45, Te 2.48, Te 2.51", "Mo 2.41, Te 2.48, Mo 2.56, Te 2.60", "Mo 2.42, Mo 2.52, Te 2.52, Te 2.52, Mo 2.57, Te 2.63"], "heights_over_the_clean_slab's_highest_atom_but_H_ang": [-1.7, -0.73, -3.16, -0.55, -0.66, -3.13], "slab_bonds_parted": {"Mo–Te": 8}, "largest_move_of_a_slab_atom_but_H_ang": 1.87, "bader_charge_e": -0.06, "atoms'_Hirshfeld_moments_muB": [1.7, 1.5, -0.8, 0.8, 1.3, -1.2], "moment_of_the_cell_muB": 4.0, "highest_filled_and_lowest_empty_level_on_the_mesh_from_the_vacuum_eV": [-4.59, -4.37], "distance_to_its_periodic_image_ang": 10.8, "atoms_from_its_middle_ang": ["Co -2.12 -1.05 -0.04", "Co 0.10 -1.05 0.92", "Co 0.26 -1.20 -1.50", "Co -1.21 1.19 1.10", "Co 1.37 1.03 0.99", "Co 1.59 1.09 -1.47"], "nearest_slab_atoms_ang": ["Mo -0.78 0.84 -1.07", "Mo 0.48 2.97 -0.11", "Mo 2.32 -0.99 -0.26", "Te -3.41 0.39 1.81", "Te -1.54 -2.82 -1.98", "Te 0.15 0.32 3.04", "Te -1.53 3.55 1.81", "Te 0.34 0.30 -3.51", "Te 3.93 0.37 -2.08", "Te -1.51 -2.83 1.75", "Te 2.11 -2.90 -2.17", "Te 3.78 0.37 1.69", "Te 2.08 3.58 -2.16", "Te -3.36 0.42 -1.93", "Te 2.06 -2.76 1.76", "Te 2.11 3.53 1.91", "Mo -3.40 2.50 -0.03", "Mo 3.64 2.49 -0.16", "Mo 0.34 -3.78 -0.16", "Mo -3.33 -3.71 -0.09", "Mo -5.06 -0.71 -0.09"]}}, "states_in_HSE06+D3(BJ)": {"flat": {"moment_of_the_cell_muB": 12.0, "highest_filled_and_lowest_empty_level_on_the_mesh_from_the_vacuum_eV": [-4.19, -3.46]}, "heaped": {"moment_of_the_cell_muB": 10.0, "highest_filled_and_lowest_empty_level_on_the_mesh_from_the_vacuum_eV": [-4.01, -3.32]}, "clean slab": {"band_edges_from_the_vacuum_on_a_3x3_mesh_through_Gamma_eV": [-5.21, -3.7]}, "D3's_part_of_heaped_less_flat_which_can_jump_with_coordination_eV": 0.05}, "lone_adatom": {"binding_against_the_free_atom_eV": {"r²SCAN+rVV10": 3.43, "PBEsol": 4.53, "rev-vdW-DF2": 3.88, "HSE06+D3(BJ)": 2.5}, "in_r²SCAN+rVV10": {"each_atom's_nearest_in_the_slab_ang": ["Mo 2.34, Mo 2.38, Mo 2.38, Te 2.54, Te 2.54, Te 2.54"], "heights_over_the_clean_slab's_highest_atom_but_H_ang": [-1.4], "largest_move_of_a_slab_atom_but_H_ang": 0.31, "bader_charge_e": -0.07, "atoms'_Hirshfeld_moments_muB": [0.9], "moment_of_the_cell_muB": 1.0, "highest_filled_and_lowest_empty_level_on_the_mesh_from_the_vacuum_eV": [-4.79, -4.14]}}, "free_atom's_unpaired_electrons": {"r²SCAN+rVV10": 3.0, "PBEsol": 3.0, "rev-vdW-DF2": 3.0, "HSE06+D3(BJ)": 3.0, "r²SCAN+rVV10 in VASP": 3.0}, "bulk_metal_cohesive_energy_eV": {"r²SCAN+rVV10": 4.89, "PBEsol": 5.82, "rev-vdW-DF2": 5.17}, "fcc_Co_over_the_hcp_that_is_the_reference_eV": {"r²SCAN+rVV10": -0.04, "PBEsol": 0.02, "rev-vdW-DF2": 0.02}, "clean_slab_in_r²SCAN+rVV10": {"band_edges_from_the_vacuum_on_a_3x3_mesh_through_Gamma_eV": [-5.07, -3.9]}, "other_runs": "Those of the lone adatom, the clean slab and the other references are in this pair's record of two atoms, and each smaller cluster's in its own.", "notes_on_the_results": {"doubts": ["The lone adatom lies 1.4 Å below the slab's highest atom but H, and so in the surface or a hollow of it.", "An atom of the heaped cluster of 5 lies 0.9 Å below the slab's highest atom but H, and so in the surface or a hollow of it.", "An atom of the heaped cluster lies 0.7 Å below the slab's highest atom but H, and so in the surface or a hollow of it.", "In r²SCAN+rVV10 the lone adatom has sunk into the surface, while 5 of the 6 atoms of the cluster that the energies use lie over 1.5 Å higher. So its bindings against lone adatoms include the cost of bringing those up, and don't say how atoms bind when they meet on top of the surface.", "With 3 Co, a heaped structure that was about 1.1 eV lower on the rough settings didn't keep that form as it was relaxed further. So the heaped one that is left lies high, and the energies that would rest on it are left out.", "With 4 Co, a flat structure that was about 2.6 eV lower on the rough settings didn't keep that form as it was relaxed further. So the flat one that is left lies high, and the energies that would rest on it are left out.", "With 6 Co a learned potential gave a lower structure that came too near its periodic image, such as an endless chain, so a larger cell may hold a lower and longer shape.", "With 2, 3, 4, 5 and 6 Co a reacted structure lies lower in r²SCAN+rVV10, so the intact ones that the energies use are only metastable.", "The program questioned the state or energy of the flat cluster in HSE06+D3(BJ) (dispersion_reference_change) and the heaped cluster in HSE06+D3(BJ) (unconfirmed_state)."]}, "run_times": ["relaxations with a learned potential, and not DFT, 5 runs (54 atoms): 1 to 26 s each on one shared H100.", "search for a cluster's structures on the learned potential PET-MAD-S v1.6.0 (54 atoms): 222 s on 8 vCPUs (Intel Xeon).", "search for a cluster's structures on the learned potential PET-OMat-S v1.0.0 (54 atoms): 186 s on 8 vCPUs (Intel Xeon).", "r²SCAN+rVV10 points of a first look at a cluster, in our DFT code, 9 runs (54 atoms): 184 to 752 s each on 8 vCPUs (AMD EPYC, AMD EPYC 9755, Intel Xeon).", "r²SCAN+rVV10 points of a first look at a cluster (first steps chosen on PET-MAD-S v1.6.0, corrected to them), in our DFT code, 7 runs (54 atoms): 252 to 728 s each on 8 vCPUs (AMD EPYC, AMD EPYC 9755, Intel Xeon).", "r²SCAN+rVV10 points of a first look at a cluster (first steps chosen on PET-OMat-S v1.0.0, corrected to them), in our DFT code, 6 runs (54 atoms): 230 to 386 s each on 8 vCPUs (AMD EPYC, AMD EPYC 9755).", "r²SCAN+rVV10 points that relax a cluster (first steps chosen on PET-OMat-S v1.0.0, corrected to them), in our DFT code, 2 runs (54 atoms): 176 to 672 s each on 8 vCPUs (AMD EPYC, Intel Xeon).", "r²SCAN+rVV10 points that relax a cluster (first steps chosen on PET-MAD-S v1.6.0, corrected to them), in our DFT code, 4 runs (54 atoms): 658 to 1,197 s each on 8 vCPUs (AMD EPYC, AMD EPYC 9755, Intel Xeon).", "r²SCAN+rVV10 points that relax a cluster, in our DFT code (54 atoms): 270 s on 8 vCPUs (AMD EPYC 9755).", "r²SCAN+rVV10 points that relax a cluster, with the search for lower states (first steps chosen on PET-OMat-S v1.0.0, corrected to them), in our DFT code, 2 runs (54 atoms): 6,185 to 6,952 s each on 16 vCPUs (Intel Xeon).", "r²SCAN+rVV10 points that relax a cluster, with the search for lower states (first steps chosen on PET-MAD-S v1.6.0, corrected to them), in our DFT code, 2 runs (54 atoms): 1,896 to 4,694 s each on 16 vCPUs (AMD EPYC).", "search for a cluster's structures at the lone adatom's depth, on the learned potential PET-MAD-S v1.6.0, 2 runs (54 atoms): 117 to 186 s each on 16 vCPUs (AMD EPYC, Intel Xeon).", "search for a cluster's structures at the lone adatom's depth, on the learned potential PET-OMat-S v1.0.0, 2 runs (54 atoms): 92 to 136 s each on 16 vCPUs (AMD EPYC).", "r²SCAN+rVV10 points of a first look at a cluster (first steps chosen on PET-MAD-S v1.6.0, corrected to them), in our DFT code, 2 runs (54 atoms): 27 to 34 s each on one H100.", "r²SCAN+rVV10 points of a first look at a cluster (first steps chosen on PET-OMat-S v1.0.0, corrected to them), in our DFT code (54 atoms): 22 s on one H100.", "r²SCAN+rVV10 points that relax a cluster (first steps chosen on PET-MAD-S v1.6.0, corrected to them), in our DFT code, 2 runs (54 atoms): 27 to 38 s each on one H100.", "r²SCAN+rVV10 points that relax a cluster (first steps chosen on PET-OMat-S v1.0.0, corrected to them), in our DFT code (54 atoms): 28 s on one H100.", "r²SCAN+rVV10 points that relax a cluster, with the search for lower states (first steps chosen on PET-MAD-S v1.6.0, corrected to them), in our DFT code (54 atoms): 209 s on one H100.", "PBEsol points that relax a cluster, with the search for lower states (first steps chosen on PET-OMat-S v1.0.0, corrected to them), in our DFT code, 2 runs (54 atoms): 549 to 1,196 s each on 16 vCPUs (AMD EPYC, Intel Xeon).", "rev-vdW-DF2 points that relax a cluster, with the search for lower states (first steps chosen on PET-OMat-S v1.0.0, corrected to them), in our DFT code, 2 runs (54 atoms): 542 to 844 s each on 16 vCPUs (AMD EPYC, Intel Xeon).", "HSE06+D3(BJ) single point of a cluster on its slab, with the search for lower states, in our DFT code, 2 runs (54 atoms): 412 to 515 s each on one H100.", "r²SCAN+rVV10 single points of a cluster lifted off its slab, with the search for lower states, in our DFT code, 2 runs (6 atoms): 643 to 1,352 s each on 8 vCPUs (AMD EPYC, Intel Xeon)."]}